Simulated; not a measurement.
{"title": "A molecule breaks one of a surface atom's bonds (the etchant: HCl; the proton's relay: none; the surface: β-Si₃N₄(0001) with 6.0 NH₂ and 6.0 NH per nm²; the site: 1; the bond: to *N (a back bond); the atom's end groups: Cl₂; the atom's bonds to the solid: 2; the earlier steps: 1 × HCl)", "sort": "a molecule breaks one of a surface atom's bonds", "series": [{"series": "A molecule breaks one of a surface atom's bonds (the proton's relay: none; the surface: β-Si₃N₄(0001) with 6.0 NH₂ and 6.0 NH per nm²; the site: 1; the bond: to *N (a back bond); the atom's end groups: Cl₂; the atom's bonds to the solid: 2; the earlier steps: 1 × HCl)", "what_changes": "the etchant", "here": "HCl"}, {"series": "A molecule breaks one of a surface atom's bonds (the etchant: HCl; the surface: β-Si₃N₄(0001) with 6.0 NH₂ and 6.0 NH per nm²; the site: 1; the bond: to *N (a back bond); the atom's end groups: Cl₂; the atom's bonds to the solid: 2; the earlier steps: 1 × HCl)", "what_changes": "the proton's relay", "here": "none"}, {"series": "A molecule breaks one of a surface atom's bonds (the etchant: HCl; the proton's relay: none; the atom's end groups: Cl₂; the atom's bonds to the solid: 2; the earlier steps: 1 × HCl; the kind of bond: one to the solid)", "what_changes": "the surface and its site, and where an atom has unlike bonds the one that breaks", "here": "β-Si₃N₄(0001) with 6.0 NH₂ and 6.0 NH per nm²; site 1; (*N)₂SiCl₂; bond to *N (a back bond)"}, {"series": "A molecule breaks one of a surface atom's bonds (the etchant: HCl; the proton's relay: none; the surface: β-Si₃N₄(0001) with 6.0 NH₂ and 6.0 NH per nm²; the site: 1; the atom's end groups at first: Cl; the kind of bond: one to the solid; the earlier steps' gas: HCl)", "what_changes": "the number of earlier steps on that atom, and where an atom has unlike bonds the one that breaks", "here": "1, (*N)₂SiCl₂, bond to *N (a back bond)"}, {"series": "A molecule breaks one of a surface atom's bonds (the etchant: HX; the proton's relay: none; the surface: β-Si₃N₄(0001) with 6.0 NH₂ and 6.0 NH per nm²; the site: 1; the bond: to *N (a back bond); the atom's end groups: X₂; the atom's bonds to the solid: 2; the earlier steps: 1 × HX)", "what_changes": "the halogen X", "here": "Cl"}], "method": "The structures were to be converged with r²SCAN+rVV10 on a slab, in VASP 6.6.1, after any search for them with a learned potential.", "no_result": "The potential found no product of an earlier step that holds together. ", "run_times": ["r²SCAN+rVV10 relaxation in VASP, with the learned potential PET-MAD choosing the steps (157 atoms): 665 s on 16 vCPUs (AMD EPYC).", "r²SCAN+rVV10 single point in VASP, after a rough start in RPBE (157 atoms): 310 s on 32 vCPUs (AMD EPYC).", "search for the lowest product with the learned potential PET-MAD and D3(BJ), 2 runs (159 atoms): 622 to 628 s each on 16 vCPUs (AMD EPYC)."]}